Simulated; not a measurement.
{"material": "R-3m Sr₂NBr(0001) on P2₁/m PbTi₃O₇(001)", "family": "junctions of semiconductors and insulators", "design": {"substrate": "PbTi3O7", "film": "Sr2NBr", "fit": 1}, "method": "One abrupt interface between two stoichiometric slabs in vacuum, at 0 K, with the film strained to the substrate. Indices are on the axes of each space group's standard setting. Each crystal was relaxed beforehand in r²SCAN+rVV10 in VASP. The learned potential PET-MAD ranked its faces and endings, and with D3 chose the arrangement, and but for magnetic metals and some other magnets set the film's thinning and inner displacements and each slab's far face, which DFT holds as they are. r²SCAN+rVV10 in our DFT code (PAW, 480 eV, dipole correction) relaxed up to 6 Å on each side of the interface, and the same atoms of each slab alone, for up to three pairs of endings. The values are those of the pair with the highest work of separation less the cost of its two cuts, which is the potential's less what the bare slabs gain in DFT. Band edges are those of the unstrained bulk crystals in HSE06, plus any spin–orbit shift from r²SCAN in VASP, lined up by the atoms' potentials in each slab's middle, and followed to the interface along any field there.", "check_against_measurements": {"summary": "The valence offsets were compared with published measurements on 103 pairs, whatever face was measured, and the conduction offsets on 40, many of them derived from measured gaps. They were 0.91 and 0.93 eV off (root mean square). Half of the valence offsets were within 0.38 eV, but 19 missed by over 1 eV, and the worst by 3.9 eV. Sorted afterwards, those with a face that is said to be made neutral by a partly filled plane, or with a warning of a field, did no better than predicting no change, and those with a gap of over 6 eV were about 1.2 eV off. The work and the dipole are unchecked. About a fifth of the library was added after this comparison: most of its magnets, ordered alloys and semimetals, every crystal of over 24 atoms, and those with Pr, Nd or a noble gas.", "properties": {"valence offset": {"bar": "missed, with a mean error in a change of 0.92 eV, against a bar of 0.35 and 1.76 for predicting no change", "least_change_taken_as_resolved": "0.95 eV"}, "conduction offset": {"bar": "missed, with a mean error in a change of 0.70 eV, against a bar of 0.35 and 1.42 for predicting no change", "least_change_taken_as_resolved": "0.95 eV"}}}, "known_limit": "Our DFT code often warns that a k-mesh, which is shifted off Γ, lacks the crystal's symmetry. For 107 bulk crystals with that warning, the HSE06 gaps were within 0.1 eV of VASP's. Its effect on the slabs is untested.", "warnings": ["Nothing tests how far the two crystals would react in time, or whether this interface could be grown. Other faces, endings or oxygen contents can give very different values."], "caution": "Some of these results are doubtful; see the notes after them.", "substrate": {"formula": "PbTi3O7", "space_group": "P2_1/m", "lattice_lengths_A": [6.585, 3.808, 10.722], "face": "(001)", "cells_in_the_ending": 1, "outer_planes_before_relaxing": "O, TiO at 0.8 Å, O at 1.0 Å, Ti at 1.6 Å", "on_the_relaxed_bare_face": "each element's outermost atom lies at a depth of 0.0 Å for O, 0.7 Å for Ti and 5.8 Å for Pb", "hse06_gap_eV": 3.29, "r2scan_rvv10_gap_without_spin_orbit_coupling_eV": 2.32, "spin_orbit_coupling_included": true, "bare_ionisation_energy_eV": 7.19, "bare_electron_affinity_eV": 3.9}, "film": {"formula": "Sr2NBr", "space_group": "R-3m", "lattice_lengths_A": [3.923, 3.923, 21.849], "face": "(0001)", "cells_in_the_ending": 2, "outer_planes_before_relaxing": "Br, Sr₂ at 2.3 Å", "on_the_relaxed_bare_face": "each element's outermost atom lies at a depth of 0.0 Å for Br, 2.1 Å for Sr and 3.5 Å for N", "note": "The lattice lengths are the unstrained crystal's, and the bare levels the strained film's.", "hse06_gap_eV": 2.88, "r2scan_rvv10_gap_without_spin_orbit_coupling_eV": 2.2, "spin_orbit_coupling_included": true, "bare_ionisation_energy_eV": 5.79, "bare_electron_affinity_eV": 2.91}, "fit": "2 cells of Sr₂NBr(0001) on 1 of PbTi₃O₇(001), with [11-20] along [010], in 25.1 Å² and 68 atoms; the film is strained by −2.9% and −3.1% in the plane and +2.0% along its normal", "values": {"valence_offset_eV": 0.71, "conduction_offset_eV": 0.3, "work_of_separation_J_per_m2": 0.38, "shortest_distance_across_A": 3.0, "interface_dipole_eV": -0.69, "alignment": "staggered (type II), with the lower conduction edge in PbTi₃O₇ and the higher valence edge in Sr₂NBr"}, "standard_errors": {"work_of_separation_J_per_m2": 0.02, "valence_offset_eV": 0.11, "conduction_offset_eV": 0.11, "interface_dipole_eV": 0.67, "shortest_distance_across_A": 0.01}, "definitions": {"valence_offset_eV": "The film's valence edge less the substrate's.", "conduction_offset_eV": "The film's conduction edge less the substrate's.", "work_of_separation_J_per_m2": "The energy to part the interface into two relaxed slabs, with the film still strained.", "shortest_distance_across_A": "The shortest distance between an atom of the substrate and one of the film.", "interface_dipole_eV": "How far joining raises the film's levels against the substrate's, from where a common vacuum level puts them.", "standard_errors": "Rough allowances for tied endings, a field in a slab, charge in r²SCAN's bands or a semimetal's gap on the k-mesh. They aren't statistical, and leave out the method's own error."}, "search": ["the learned potential PET-MAD, with D3's dispersion, relaxed 32 placings of 2 pairs of endings, and has a work of separation of 0.41 J/m² for this one", "PbTi₃O₇ ends, before relaxing and in one cell of its face, in O, TiO at 0.8 Å, O at 1.0 Å, Ti at 1.6 Å", "Sr₂NBr(0001) is made neutral by a partly filled outer plane, and ends, before relaxing and in 2 cells of its face, in Br, Sr₂ at 2.3 Å"], "other_endings": ["in the same DFT with PbTi₃O₇ ending in PbO, TiO at 0.9 Å, O at 1.3 Å, O₂ at 2.5 Å, which ranks 0.03 J/m² behind: valence offset +0.94 eV, conduction offset +0.53 eV, dipole +0.64 eV and work of separation 0.35 J/m², with a bare ionisation energy of 6.09 eV for PbTi₃O₇ and Br–O nearest across (its joined cell's furthest atom, of Pb, moved 0.82 Å)", "another pair of endings ties with the first, in this ranking or in the potential's alone, so its values could have come first"], "bonding": "shortest distance across 3.00 Å (Br–O, the film's atom first); contacts within 1.17 times their covalent radii and 0.7 Å of both atoms' shortest: Br–Ti 4.0 per nm² at 3.25 Å", "structure": {"cell_A": [[3.808, 0.0, 0.0], [0.0, 6.585, 0.0], [0.0, 0.0, 57.6]], "symbols": "O Pb Ti O O O O Ti Pb O O Ti O O Ti O O Ti O O Ti O O Pb Ti O O O O Ti Pb O O Ti O O Ti O O Ti O O Ti O Br Sr Sr N N Sr Sr Br Br Sr Sr N N Sr Sr Br Br Sr Sr N N Sr Sr Br", "substrate_atoms": 44, "positions_from_the_learned_potential_A": [[2.85, 1.17, 6.87], [0.95, 2.67, 7.13], [2.85, 6.39, 8.08], [0.95, 6.57, 8.37], [2.85, 4.56, 8.03], [0.95, 2.52, 9.44], [2.85, 0.56, 9.9], [0.95, 0.78, 10.16], [2.85, 3.82, 10.28], [0.95, 5.47, 10.88], [0.95, 1.13, 12.06], [0.95, 5.73, 12.68], [0.95, 3.81, 12.97], [2.86, 5.81, 13.08], [0.95, 2.18, 13.65], [2.86, 1.92, 14.11], [0.95, 0.09, 14.56], [2.86, 6.42, 15.02], [0.95, 2.79, 15.58], [2.86, 4.78, 15.7], [2.86, 2.87, 15.99], [2.86, 0.89, 16.61], [2.86, 3.15, 17.78], [0.95, 4.88, 18.03], [2.86, 1.28, 18.57], [0.95, 1.48, 18.85], [2.86, 6.07, 19.05], [0.95, 4.05, 20.22], [2.86, 2.05, 20.42], [0.95, 2.26, 20.71], [2.86, 5.24, 21.24], [0.95, 0.38, 21.49], [0.95, 2.6, 22.66], [0.96, 0.65, 23.31], [0.95, 5.31, 23.47], [2.86, 0.69, 23.77], [0.95, 3.71, 24.17], [2.85, 3.52, 24.63], [0.95, 1.56, 25.21], [2.86, 1.25, 25.75], [0.95, 4.33, 26.03], [2.86, 6.27, 26.52], [2.86, 4.28, 26.39], [2.85, 2.63, 27.14], [0.97, 5.02, 50.73], [0.97, 0.56, 48.51], [2.88, 3.95, 48.58], [2.87, 6.11, 47.15], [0.97, 2.78, 47.18], [2.88, 1.72, 45.83], [0.97, 4.98, 45.82], [2.88, 3.9, 43.48], [0.97, 0.61, 43.48], [2.88, 6.09, 41.12], [0.98, 2.8, 41.12], [0.98, 5.0, 39.76], [2.88, 1.7, 39.76], [0.98, 0.61, 38.4], [2.88, 3.9, 38.4], [0.97, 2.8, 36.05], [2.88, 6.1, 36.05], [0.97, 4.99, 33.68], [2.88, 1.71, 33.69], [2.87, 3.88, 32.33], [0.97, 0.64, 32.37], [2.87, 6.08, 31.0], [0.98, 2.82, 30.94], [0.96, 5.08, 28.92]], "relaxed_positions_A": [[2.85, 1.17, 6.87], [0.95, 2.67, 7.13], [2.85, 6.39, 8.08], [0.95, 6.57, 8.37], [2.85, 4.56, 8.03], [0.95, 2.52, 9.44], [2.85, 0.56, 9.9], [0.95, 0.78, 10.16], [2.85, 3.82, 10.28], [0.95, 5.47, 10.88], [0.95, 1.13, 12.06], [0.95, 5.73, 12.68], [0.95, 3.81, 12.97], [2.86, 5.81, 13.08], [0.95, 2.18, 13.65], [2.86, 1.92, 14.11], [0.95, 0.09, 14.56], [2.86, 6.42, 15.02], [0.95, 2.79, 15.58], [2.86, 4.78, 15.7], [2.86, 2.87, 15.99], [2.86, 0.89, 16.61], [2.86, 3.15, 17.78], [0.95, 4.88, 18.03], [2.86, 1.28, 18.57], [0.95, 1.48, 18.85], [2.86, 6.07, 19.05], [0.95, 4.05, 20.22], [2.86, 2.05, 20.42], [0.95, 2.26, 20.71], [2.86, 5.24, 21.24], [0.95, 0.38, 21.49], [0.95, 2.6, 22.66], [0.95, 0.67, 23.31], [0.95, 5.32, 23.48], [2.86, 0.7, 23.77], [0.95, 3.72, 24.18], [2.85, 3.54, 24.64], [0.95, 1.57, 25.2], [2.86, 1.25, 25.75], [0.95, 4.33, 26.04], [2.86, 6.27, 26.51], [2.85, 4.27, 26.42], [2.86, 2.6, 27.13], [0.97, 5.03, 50.79], [0.97, 0.58, 48.58], [2.88, 3.96, 48.64], [2.87, 6.12, 47.22], [0.97, 2.79, 47.25], [2.88, 1.73, 45.9], [0.97, 4.99, 45.89], [2.88, 3.91, 43.54], [0.97, 0.62, 43.54], [2.88, 6.11, 41.19], [0.97, 2.81, 41.19], [0.97, 5.01, 39.83], [2.88, 1.71, 39.83], [0.97, 0.62, 38.47], [2.88, 3.91, 38.47], [0.97, 2.81, 36.11], [2.88, 6.11, 36.11], [0.97, 5.01, 33.77], [2.88, 1.72, 33.77], [2.88, 3.9, 32.41], [0.97, 0.64, 32.43], [2.88, 6.09, 31.07], [0.97, 2.84, 31.05], [0.97, 5.06, 28.95]], "largest_force_eV_per_A": 0.058}, "notes_on_the_results": {"warnings": ["Sr₂NBr's bare levels, and so the dipole, are those of its partly filled plane, and may be far from a real surface's. So may the line-up, where the crystals hardly bond."]}, "run_times": ["structure search with the learned potential PET-MAD and D3 (68 atoms): 277 s on 16 vCPUs (AMD EPYC).", "r²SCAN+rVV10 potentials and edges of a bulk crystal in our DFT code, 2 runs (4 to 22 atoms): 6 to 18 s each on 16 vCPUs (AMD EPYC, Intel Xeon).", "HSE06 band edges of a bulk crystal in our DFT code (22 atoms): 10 s on 60 vCPUs (AMD EPYC).", "HSE06 band edges of a bulk crystal in our DFT code (4 atoms): 7 s on 16 vCPUs (AMD EPYC).", "r²SCAN+rVV10 relaxation of a slab in our DFT code, 5 runs (24 to 68 atoms): 45 to 810 s each on 16 vCPUs (AMD EPYC, Intel Xeon).", "r²SCAN+rVV10 single point of a slab in our DFT code, 5 runs (24 to 68 atoms): 18 to 119 s each on 16 vCPUs (AMD EPYC, Intel Xeon)."]}